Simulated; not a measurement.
{"reaction": "Hf(N(CH3)2)4 + CH3CH(CH3)OH → Hf(CH3CH(CH3)O)(N(CH3)2)3 + HN(CH3)2", "what": "Protolysis in the gas: the CH3CH(CH3)O of CH3CH(CH3)OH takes the place of N(CH3)2 on Hf, and that leaves with its H.", "abbreviations": {"CH3CH(CH3)O": "isopropoxide"}, "about": "One reaction of two uncharged molecules in the gas. The first is a precursor for atomic layer or chemical vapour deposition, a fragment of one or the product of its earlier exchanges, and the other a co-reactant, etchant, by-product or radical that it may meet. Such reactions run where doses overlap, and are only analogues of those on a surface. The reaction was listed by rule, so the same pair may react faster in another way, and its molecules may never have been made. Each is taken as a monomer, though some, such as BH3 and many of Al's, dimerise. Formulas show which atoms are joined, and no multiple bonds.", "method": {"program": "PySCF 2.15.1, in Gaussian basis sets with density fitting. Elements beyond Kr have scalar-relativistic core potentials, and lighter ones no relativity.", "search": "The learned potential OrbMol-v2 searched each molecule's shapes, conformers and spins. It sought the path from random guesses with the bonds half made, and by drawing the free molecules together, and followed each saddle down on both sides. Isomers of one complex are taken to interconvert freely.", "structures": "The lowest few forms of each molecule and the lowest path's saddles were relaxed in ωB97X-D3(BJ), in def2-TZVP with def2-SVP on C and H. So were that path's intermediates, and the reactants' complex and the deepest one where the potential binds them by over 34 kJ/mol, in one whole spin. That functional also gave the harmonic vibrations (by finite differences), the dipoles, the Mayer bond orders and the Hirshfeld charges, whose free atoms are spherical, spin-restricted Hartree–Fock ones.", "energies": "Single points on those structures in def2-TZVPD, with no counterpoise correction. ωB97M-V is the main method, and each molecule has the spin that is lowest in it. Open shells are unrestricted, and so is a singlet saddle, pair's complex or molecule with a partly filled d shell, where ωB97X-D3(BJ) finds that lower. Those states were tested for stability only in that functional, from which the others start. The d⁰ molecules of Cr, Ru and Os were tested too, unless a doubt says otherwise, but are taken as open shells only where all four functionals prefer that by 8 kJ/mol or more, since exact exchange favours it. Other singlet molecules are restricted and untested. r²SCAN has no exact exchange, and usually puts barriers too low. Spin–orbit coupling is left out, but for the levels of free O, OH and halogen atoms, which are from separate first-order PBE0 runs in our DFT code.", "thermal_terms": "Ideal gases at 1 bar, of rigid rotors with unscaled harmonic vibrations, each in one conformer. The entropy of modes under about 100 cm⁻¹ is damped by Grimme's formula. All the methods share these terms.", "rates": "Transition-state theory from the free reactants over each saddle, with Eckart's tunnelling. That is in series with their meeting, as hard spheres 5 Å across, and with the products' parting, by detailed balance with such a meeting (or for a single product, with its falling apart at kT/h). They're forward rates, in the limit of high pressure, with any complex in a steady state. An error of 10 kJ/mol changes one eightfold at 300 °C. The shared entropies' error can be tenfold too, and isn't in the spread."}, "known_errors": ["Against measurements on small molecules, ωB97M-V missed three of our five marks. Its reaction enthalpies are off by 7 kJ/mol on average (8%) in 27 cases with no transition metal, which passed, and by 20 (24%) in 14 with one, which missed. Its 16 rates of abstraction are off threefold on average, which passed. Its 12 other rates are off twentyfold, and their changes between like cases by 106%, which missed. The worst are its only two of transition metals: Ti(NMe2)4 with NH3 is ten million times too slow, for no known reason, and Fe(CO)4 with H2, which changes spin, 20,000 times too fast. Its 20 activation energies are off by 7 kJ/mol (42%), which missed. In that order CCSD(T), which lacks that Ti case, is off by 6%, 16%, elevenfold, eightfold and 21%. Four more cases have no calculated rate. Nearly all the rates are of silanes and germanes, and none is of Mo, W, Ru, Rh or Ir, nor of an exchange between centres, a silylation, an addition to an oxo or a transfer of O.", "In 47 random cases with a rate, most of them small, a separate search from other random starts gave one over ten times higher in 1 (2%), by 300,000 times, and over ten times lower in 2.", "DFT refines only the potential's lowest saddle for a stage, unless that fails. "], "molecules": {"Hf(N(CH3)2)4": {"spin": "singlet", "reacting_bonds": ["Hf–N 2.05 Å, order 1.04"], "charges_e": ["Hf +0.70"], "dipole_D": 0.01, "symmetry_number": 2}, "CH3CH(CH3)OH": {"spin": "singlet", "reacting_bonds": ["H–O 0.96 Å, order 0.98"], "dipole_D": 1.7, "symmetry_number": 1}, "Hf(CH3CH(CH3)O)(N(CH3)2)3": {"spin": "singlet", "reacting_bonds": ["Hf–O 1.95 Å, order 1.01"], "charges_e": ["Hf +0.72"], "dipole_D": 0.6, "symmetry_number": 1}, "HN(CH3)2": {"spin": "singlet", "reacting_bonds": ["H–N 1.01 Å, order 0.98"], "dipole_D": 1.07, "symmetry_number": 1}}, "reaction_enthalpy_at_298_K_kJ_mol": {"ωB97M-V": -76.0, "PW6B95-D3(BJ)": -75.6, "PBE0-D3(BJ)": -71.9, "r²SCAN-D4": -76.1, "range": "4.2 kJ/mol, 6% of their mean size", "signs": "agree"}, "of_which_zero_point_kJ_mol": 4.1, "reaction_entropy_at_298_K_J_mol_K": -2.4, "ωB97M-V_reaction_free_energy_at_1_bar_kJ_mol": {"100 °C": -74.9, "200 °C": -74.2, "300 °C": -73.3, "400 °C": -72.4}, "paths": [{"whole_spin": "singlet", "tries": 224, "path": "The lowest found. A lower one may exist.", "stages": [{"saddle_between": "the reactants' complex and the products' complex, by descents on the potential, whose saddle is like this one", "imaginary_mode_cm-1": "342i", "enthalpy_over_the_free_reactants_at_298_K_kJ_mol": {"ωB97M-V": -50.4, "PW6B95-D3(BJ)": -43.7, "PBE0-D3(BJ)": -48.9, "r²SCAN-D4": -53.0, "range": "9.3 kJ/mol, 19% of their mean size", "signs": "agree"}, "of_which_zero_point_kJ_mol": -0.9, "entropy_at_298_K_J_mol_K": -202.7, "parting": ["Hf–N 2.21 Å, order 0.69", "H–O 1.08 Å, order 0.64"], "forming": ["Hf–O 2.28 Å, order 0.42", "H–N 1.50 Å, order 0.24"], "charge_on_the_first_reactants_atoms_e": -0.06, "structure_Å": "Hf 0.00 0.00 0.00; C 0.32 1.50 2.79; H -0.55 0.88 3.03; H 1.10 1.31 3.57; H 0.02 2.57 2.90; N 0.81 1.20 1.47; C 1.96 2.00 1.12; H 2.80 1.84 1.82; H 1.74 3.08 1.11; H 2.34 1.72 0.11; C -1.39 2.69 -0.66; H -0.75 3.38 -0.07; H -1.97 3.30 -1.37; H -2.11 2.24 0.05; N -0.62 1.66 -1.33; C 0.37 2.22 -2.24; H 0.95 1.42 -2.72; H -0.10 2.81 -3.05; H 1.09 2.89 -1.72; C 2.74 -1.39 0.41; H 2.86 -2.49 0.54; H 2.54 -0.95 1.40; H 3.72 -1.00 0.06; N 1.67 -1.07 -0.52; C 1.92 -1.61 -1.84; H 1.11 -1.35 -2.53; H 2.01 -2.71 -1.83; H 2.87 -1.22 -2.27; C -2.73 -0.79 1.26; H -3.03 -0.02 0.51; H -3.30 -1.71 1.02; H -3.08 -0.43 2.25; N -1.30 -1.00 1.22; C -0.85 -1.98 2.18; H 0.24 -2.11 2.12; H -1.31 -2.98 2.01; H -1.09 -1.69 3.23; C -2.49 -1.39 -3.73; H -1.58 -1.70 -4.26; H -3.32 -2.05 -4.04; H -2.73 -0.36 -4.02; C -2.27 -1.49 -2.22; H -3.19 -1.18 -1.70; C -1.90 -2.90 -1.77; H -1.72 -2.91 -0.68; H -0.98 -3.23 -2.27; H -2.71 -3.61 -2.00; O -1.21 -0.62 -1.83; H -1.28 0.46 -1.92"}], "lowest_complexes_found": [{"what": "the products' complex", "enthalpy_over_the_free_reactants_at_298_K_kJ_mol": {"ωB97M-V": -147.7, "PW6B95-D3(BJ)": -139.9, "PBE0-D3(BJ)": -135.2, "r²SCAN-D4": -139.7, "range": "12.5 kJ/mol, 9% of their mean size", "signs": "agree"}, "entropy_at_298_K_J_mol_K": -198.0, "parting": ["Hf–N 2.49 Å, order 0.29", "H–O 2.82 Å, order 0.00"], "forming": ["Hf–O 1.99 Å, order 0.96", "H–N 1.02 Å, order 0.95"], "charge_on_the_first_reactants_atoms_e": 0.12}, {"what": "the reactants' complex", "enthalpy_over_the_free_reactants_at_298_K_kJ_mol": {"ωB97M-V": -54.9, "PW6B95-D3(BJ)": -50.0, "PBE0-D3(BJ)": -46.2, "r²SCAN-D4": -49.5, "range": "8.7 kJ/mol, 17% of their mean size", "signs": "agree"}, "entropy_at_298_K_J_mol_K": -192.6, "parting": ["Hf–N 2.10 Å, order 0.88", "H–O 0.97 Å, order 0.90"], "forming": ["Hf–O 2.44 Å, order 0.28", "H–N 2.24 Å, order 0.03"], "charge_on_the_first_reactants_atoms_e": -0.18}]}], "rates": {"°C": [100, 200, 300, 400], "log10_rate_constant_cm3_per_molecule_and_s": {"ωB97M-V": [-10.1, -11.3, -12.2, -12.8], "PW6B95-D3(BJ)": [-10.9, -12.1, -12.8, -13.3], "PBE0-D3(BJ)": [-10.3, -11.5, -12.3, -12.9], "r²SCAN-D4": [-9.9, -11.1, -12.0, -12.6], "range": [1.0, 1.0, 0.8, 0.7]}, "ωB97M-V_log10_chance_per_collision": [-0.6, -1.9, -2.8, -3.4], "ωB97M-V_limited_at_300_°C_by": "a saddle", "ωB97M-V_tunnelling_factor_at_the_highest_saddle": [1.0, 1.0, 1.0, 1.0]}, "doubts": ["Some of these results are doubtful; see the notes after them."], "notes_on_the_results": {"doubts": ["Its highest saddle lies below the free reactants in electronic energy, where transition-state theory overstates the rate. No barrier was sought on the way into the complex before it."]}, "run_times": ["search over shapes, conformers and spins, with the learned potential OrbMol-v2, 2 runs (37 to 39 atoms): 169 to 187 s each on 16 vCPUs (AMD EPYC).", "ωB97X-D3(BJ) relaxations and vibrations, and single points in four functionals, in PySCF, 2 runs (37 to 39 atoms): 4,979 to 8,076 s each on 16 vCPUs (AMD EPYC, Intel Xeon).", "search over shapes, conformers and spins, with the learned potential OrbMol-v2, 2 runs (10 to 12 atoms): 19 to 25 s each on 4 vCPUs (AMD EPYC).", "ωB97X-D3(BJ) relaxations and vibrations, and single points in four functionals, in PySCF, 2 runs (10 to 12 atoms): 95 to 201 s each on 4 vCPUs (AMD EPYC).", "search for a reaction's path, with the learned potential OrbMol-v2 (49 atoms): 4,182 s on 16 vCPUs (AMD EPYC).", "ωB97X-D3(BJ) saddle search and vibrations, and single points in four functionals, in PySCF (49 atoms): 11,409 s on 32 vCPUs (AMD EPYC).", "ωB97X-D3(BJ) relaxation of a complex, its vibrations, and single points in four functionals, in PySCF, 2 runs (49 atoms): 12,371 to 17,938 s each on 32 vCPUs (AMD EPYC).", "search for a reaction's path, with the learned potential OrbMol-v2 (49 atoms): 1,348 s on 32 vCPUs (Intel Xeon)."]}